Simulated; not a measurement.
{"series": "Wet etching by F⁻ with NH₄⁺, with 3 further water molecules: Ge–GeH₃, with H or OH on the centre", "what_changes": "the number of OH groups on the centre", "about": "These values are gathered from the members' own records, and the series may have further members that aren't given here. A pair of members is compared in the methods that have both. The methods disagree on it if two put it in opposite orders, each by more than any stated margin, and it's otherwise too close to tell if one is within that margin. Signs are counted likewise. A percentage is null where the mean size is within the margin. Agreement between methods doesn't show that they're right.", "quantities": [{"quantity": "the free-energy barrier at 25 °C, in kJ/mol, as the largest rise from the separate reactants, their complex or an intermediate", "methods_and_checks": ["Each cluster is a free molecule, whose name gives the bond that breaks after a dash, or as atoms 1 and 2 of its SMILES, and one step's rate isn't a film's etch rate. The functionals' values are def2-TZVPD single points by PySCF 2.15.1, in SMD water unless another continuum is named, on B3LYP-D4's structures, which a learned potential proposed, and with B3LYP-D4's vibrations. Any CCSD(T) is Psi4 1.11's DLPNO, with MP2's correction to the basis limit and ωB97M-V's solvation. The separate reactants are the cluster alone, and the etchant with its waters, each at 1 mol/L but for water, which is pure. Every method's barrier is along the path whose top is the lowest found by ωB97M-V, though it may start from a minimum beside that path, and every method's highest free energy is on that same path, which needn't be the lowest by the other methods. These calculations missed their check against measurements. ωB97M-V's barriers are 13 kJ/mol (17%) off on average for molecules in water, and order 49 of 53 clearly different pairs rightly, but its differences are about as far off as the measured ones are large. Against films' etch rates it's 27 kJ/mol (30%) off for Si, Ge and their compounds, and 44 (54%) too low for metals' oxides. It orders only 24 of 35 clear pairs of films rightly, and wrongly makes nitride faster than silica in dilute HF, and Ge slower than Si in H₂O₂.", "The etchant's parts start together, and the cost of bringing them together from a dilute bath is left out."], "members": [{"member": "GeH₃–GeH₃", "note": "Direct. Its zero leaves out the coming together of F⁻ and NH₄⁺ from a dilute bath, whose free energy is −6 kJ/mol by ωB97M-V at 1 mol/L, from three waters round each.", "ωB97M-V": 162.0, "PBE0-D3(BJ)": 160.5, "r²SCAN-D4": 153.9, "LC-ωPBE-D3(BJ)": 174.9, "ωB97M-V in C-PCM": 149.6}, {"member": "GeH₂(OH)–GeH₃", "note": "Associative. Its zero leaves out the coming together of F⁻ and NH₄⁺ from a dilute bath, whose free energy is −6 kJ/mol by ωB97M-V at 1 mol/L, from three waters round each.", "ωB97M-V": 137.6, "PBE0-D3(BJ)": 129.4, "r²SCAN-D4": 128.0, "LC-ωPBE-D3(BJ)": 149.9, "ωB97M-V in C-PCM": 124.0}, {"member": "GeH(OH)₂–GeH₃", "note": "Direct. Its zero leaves out the coming together of F⁻ and NH₄⁺ from a dilute bath, whose free energy is −6 kJ/mol by ωB97M-V at 1 mol/L, from three waters round each.", "ωB97M-V": 136.9, "PBE0-D3(BJ)": 128.6, "r²SCAN-D4": 123.1, "LC-ωPBE-D3(BJ)": 151.5, "ωB97M-V in C-PCM": 119.8}, {"member": "Ge(OH)₃–GeH₃", "note": "Associative. Its zero leaves out the coming together of F⁻ and NH₄⁺ from a dilute bath, whose free energy is −6 kJ/mol by ωB97M-V at 1 mol/L, from three waters round each.", "ωB97M-V": 145.6, "PBE0-D3(BJ)": 136.8, "r²SCAN-D4": 131.4, "LC-ωPBE-D3(BJ)": 160.4, "ωB97M-V in C-PCM": 127.5}], "agreement": {"margin": 4.0, "all methods": {"on_each_member's_sign": {"agree": 4, "disagree": 0}, "on_each_pair's_order": {"agree": 4, "disagree": 0, "too_close_to_tell": 2}}, "PBE0-D3(BJ) against ωB97M-V": {"on_each_member's_sign": {"agree": 4, "disagree": 0}, "on_each_pair's_order": {"agree": 5, "disagree": 0, "too_close_to_tell": 1}, "mean_difference": -6.7, "mean_absolute_difference_as_percent_of_the_mean_size": 4.6, "mean_absolute_difference_in_changes_between_members_as_percent_of_their_mean_size": 26.4}, "r²SCAN-D4 against ωB97M-V": {"on_each_member's_sign": {"agree": 4, "disagree": 0}, "on_each_pair's_order": {"agree": 4, "disagree": 0, "too_close_to_tell": 2}, "mean_difference": -11.4, "mean_absolute_difference_as_percent_of_the_mean_size": 7.9, "mean_absolute_difference_in_changes_between_members_as_percent_of_their_mean_size": 27.0}, "LC-ωPBE-D3(BJ) against ωB97M-V": {"on_each_member's_sign": {"agree": 4, "disagree": 0}, "on_each_pair's_order": {"agree": 5, "disagree": 0, "too_close_to_tell": 1}, "mean_difference": 13.7, "mean_absolute_difference_as_percent_of_the_mean_size": 9.4, "mean_absolute_difference_in_changes_between_members_as_percent_of_their_mean_size": 11.0}, "ωB97M-V in C-PCM against ωB97M-V": {"on_each_member's_sign": {"agree": 4, "disagree": 0}, "on_each_pair's_order": {"agree": 4, "disagree": 0, "too_close_to_tell": 2}, "mean_difference": -15.3, "mean_absolute_difference_as_percent_of_the_mean_size": 10.5, "mean_absolute_difference_in_changes_between_members_as_percent_of_their_mean_size": 24.7}}}, {"quantity": "the path's highest free energy above the separate reactants at 25 °C, in kJ/mol", "methods_and_checks": ["Each cluster is a free molecule, whose name gives the bond that breaks after a dash, or as atoms 1 and 2 of its SMILES, and one step's rate isn't a film's etch rate. The functionals' values are def2-TZVPD single points by PySCF 2.15.1, in SMD water unless another continuum is named, on B3LYP-D4's structures, which a learned potential proposed, and with B3LYP-D4's vibrations. Any CCSD(T) is Psi4 1.11's DLPNO, with MP2's correction to the basis limit and ωB97M-V's solvation. The separate reactants are the cluster alone, and the etchant with its waters, each at 1 mol/L but for water, which is pure. Every method's barrier is along the path whose top is the lowest found by ωB97M-V, though it may start from a minimum beside that path, and every method's highest free energy is on that same path, which needn't be the lowest by the other methods. These calculations missed their check against measurements. ωB97M-V's barriers are 13 kJ/mol (17%) off on average for molecules in water, and order 49 of 53 clearly different pairs rightly, but its differences are about as far off as the measured ones are large. Against films' etch rates it's 27 kJ/mol (30%) off for Si, Ge and their compounds, and 44 (54%) too low for metals' oxides. It orders only 24 of 35 clear pairs of films rightly, and wrongly makes nitride faster than silica in dilute HF, and Ge slower than Si in H₂O₂.", "The etchant's parts start together, and the cost of bringing them together from a dilute bath is left out."], "members": [{"member": "GeH₃–GeH₃", "ωB97M-V": 162.0, "PBE0-D3(BJ)": 160.5, "r²SCAN-D4": 153.9, "LC-ωPBE-D3(BJ)": 174.9, "ωB97M-V in C-PCM": 149.6}, {"member": "GeH₂(OH)–GeH₃", "ωB97M-V": 137.6, "PBE0-D3(BJ)": 129.4, "r²SCAN-D4": 128.0, "LC-ωPBE-D3(BJ)": 149.9, "ωB97M-V in C-PCM": 124.0}, {"member": "GeH(OH)₂–GeH₃", "ωB97M-V": 136.9, "PBE0-D3(BJ)": 128.6, "r²SCAN-D4": 123.1, "LC-ωPBE-D3(BJ)": 151.5, "ωB97M-V in C-PCM": 119.8}, {"member": "Ge(OH)₃–GeH₃", "ωB97M-V": 145.6, "PBE0-D3(BJ)": 136.8, "r²SCAN-D4": 131.4, "LC-ωPBE-D3(BJ)": 160.4, "ωB97M-V in C-PCM": 127.5}], "agreement": {"margin": 4.0, "all methods": {"on_each_member's_sign": {"agree": 4, "disagree": 0}, "on_each_pair's_order": {"agree": 4, "disagree": 0, "too_close_to_tell": 2}}, "PBE0-D3(BJ) against ωB97M-V": {"on_each_member's_sign": {"agree": 4, "disagree": 0}, "on_each_pair's_order": {"agree": 5, "disagree": 0, "too_close_to_tell": 1}, "mean_difference": -6.7, "mean_absolute_difference_as_percent_of_the_mean_size": 4.6, "mean_absolute_difference_in_changes_between_members_as_percent_of_their_mean_size": 26.4}, "r²SCAN-D4 against ωB97M-V": {"on_each_member's_sign": {"agree": 4, "disagree": 0}, "on_each_pair's_order": {"agree": 4, "disagree": 0, "too_close_to_tell": 2}, "mean_difference": -11.4, "mean_absolute_difference_as_percent_of_the_mean_size": 7.9, "mean_absolute_difference_in_changes_between_members_as_percent_of_their_mean_size": 27.0}, "LC-ωPBE-D3(BJ) against ωB97M-V": {"on_each_member's_sign": {"agree": 4, "disagree": 0}, "on_each_pair's_order": {"agree": 5, "disagree": 0, "too_close_to_tell": 1}, "mean_difference": 13.7, "mean_absolute_difference_as_percent_of_the_mean_size": 9.4, "mean_absolute_difference_in_changes_between_members_as_percent_of_their_mean_size": 11.0}, "ωB97M-V in C-PCM against ωB97M-V": {"on_each_member's_sign": {"agree": 4, "disagree": 0}, "on_each_pair's_order": {"agree": 4, "disagree": 0, "too_close_to_tell": 2}, "mean_difference": -15.3, "mean_absolute_difference_as_percent_of_the_mean_size": 10.5, "mean_absolute_difference_in_changes_between_members_as_percent_of_their_mean_size": 24.7}}}]}